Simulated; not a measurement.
{"formula": "IrSbTe", "space_group": "Pca2_1", "property": "orbital make-up of the electronic states", "method": {"name": "r²SCAN, with Löwdin's projections of the states", "program": "our DFT code", "known_error": "In our tests on 61 crystals, our DFT code and VASP agreed within 0.05 eV on a centre and 1 point on a share nine times in ten, but another choice of orbitals often changes a share by 10 to 60% of itself, and typically moves a centre by 0.1 eV, or by 0.3 for an early metal's d and 0.7 for a metal's p."}, "notes": ["Our DFT code projects the states on free atoms' orbitals, made orthogonal by Löwdin's method, and our own script averages over energy, so counts and shares are approximate.", "A shell's centre is the mean energy of the middle 80% of its filled states, over all its element's atoms, and its marks are the means around their 10% and 90% points. Its count includes its share of the bonds, so a formally empty shell has one too.", "Energies are from the valence-band top, and states are counted down to −12 eV, or −17 for Sb 5s, Sb 5p, Te 5s and Te 5p. A shell may have gaps between its marks, so its centre is a mean and needn't be a level. Weight in a distant band can pull a mark far out, and the centre too.", "The shares of the highest filled and the lowest empty state are means over any states that are degenerate with them. Those within 0.3 eV can differ, since a flatter band nearby can outweigh that state.", "The rest of the states lies in shells that aren't named, such as most elements' outer s, or in no orbital, as between the atoms. Most metals' empty p shells aren't projected on, so their neighbours' counts and shares take in part of that weight.", "These states are calculated without spin–orbit coupling, which would split Ir 5d, Sb 5p and Te 5p."], "caution": "The crystal's structure or ground state is in some doubt; see the notes after the results.", "structure": {"cell": {"a": 6.447, "b": 6.456, "c": 6.443}, "sites": [["Ir", "4a", 0.0025, 0.2472, 0], ["Sb", "4a", 0.1284, 0.1204, 0.3706], ["Te", "4a", 0.1236, 0.6271, 0.1224]], "relaxed_in": "r²SCAN", "starting_structure": "a guess, made by putting other elements into another crystal's structure, and relaxing or resizing it with learned potentials"}, "values": {"filled_shells": {"Ir 5d": {"electrons_per_atom": 8.1, "centre_eV": -2.51, "lower_mark_eV": -4.9, "upper_mark_eV": -1.0}, "Sb 5s": {"electrons_per_atom": 1.7, "centre_eV": -9.18, "lower_mark_eV": -11.5, "upper_mark_eV": -4.5}, "Sb 5p": {"electrons_per_atom": 3.2, "centre_eV": -3.21, "lower_mark_eV": -7.0, "upper_mark_eV": -0.7}, "Te 5s": {"electrons_per_atom": 1.8, "centre_eV": -11.72, "lower_mark_eV": -13.0, "upper_mark_eV": -6.7}, "Te 5p": {"electrons_per_atom": 4.1, "centre_eV": -3.56, "lower_mark_eV": -6.5, "upper_mark_eV": -0.7}}, "shares_within_0.3_eV_of_the_valence_band_top_percent": {"Te 5p": 39, "Sb 5p": 33, "Ir 5d": 19, "Sb 5s": 1, "Te 5s": 1, "the rest": 7}, "shares_within_0.3_eV_of_the_conduction_band_bottom_percent": {"Te 5p": 33, "Ir 5d": 27, "Sb 5p": 24, "Sb 5s": 6, "Te 5s": 2, "the rest": 8}, "shares_of_the_highest_filled_state_percent": {"Te 5p": 43, "Sb 5p": 37, "Ir 5d": 12, "Sb 5s": 1, "Te 5s": 1, "the rest": 7}, "shares_of_the_lowest_empty_state_percent": {"Te 5p": 45, "Sb 5p": 27, "Ir 5d": 16, "Sb 5s": 5, "the rest": 8}}, "ground_state": {"method": "r²SCAN", "program": "our DFT code", "energy_above_hull_meV_per_atom": 0, "magnetic_order": "none"}, "notes_on_the_results": {"notes": ["The remaining notes are on the crystal's structure and ground state.", "Without spin–orbit coupling, a narrow gap in r²SCAN of a compound of Sb, Te, Hg or Tl can be too wide as well as too narrow."]}, "run_times": {"this_property": ["Our DFT code, r²SCAN single point with density of states (12 atoms, 5×5×5 k-mesh, 9×9×9 k-mesh for the density of states): 86 s on 16 vCPUs (Intel Xeon)."]}}